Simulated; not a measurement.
{"formula": "AgV2F12", "space_group": "P-1", "property": "effective masses", "method": {"name": "r²SCAN+rVV10 without spin–orbit coupling or phonons, as the bare bands' conductivity masses, averaged over each edge's carriers at 300 K", "program": "The DFT code and BoltzTraP2 26.3.1", "known_error": "We have no test on magnets or on bands as narrow as its electrons' and holes', whose masses depend strongly on the functional, and whose real carriers often hop as small polarons."}, "notes": ["A carrier's mass is the harmonic mean over directions.", "The distance to the next band is the least at one k-point, among the states within 0.1 eV of the edge.", "A density-of-states mass is that of one band with both spins which would hold as many carriers.", "The moments are held in their order, which a real crystal may have lost at 300 K. Another order, even of nearly the same energy, can halve or double a heavy mass.", "Values are capped at 50 mₑ. A heavier mass is only rough, and the interpolation's noise can make it far too light.", "Coordinates of k are in the reciprocal axes of the conventional cell.", "The remaining notes are on the crystal's structure and ground state.", "Without a U, the gap in r²SCAN+rVV10 of a compound with moments on an open d shell can be several times too narrow.", "r²SCAN+rVV10 can choose the wrong magnetic order, or give one to a crystal that really has none."], "caution": "Some of these results are doubtful; see the notes after them.", "structure": {"cell": {"a": 4.873, "b": 5.241, "c": 8.583, "alpha": 75.7, "beta": 87.54, "gamma": 64.85}, "sites": [["Ag", "1a", 0, 0, 0], ["V", "2i", 0.2379, 0.5244, 0.7252], ["F", "2i", 0.1464, 0.2603, 0.2699], ["F", "2i", 0.1914, 0.2914, 0.6307], ["F", "2i", 0.213, 0.2792, 0.9258], ["F", "2i", 0.2841, 0.7528, 0.5564], ["F", "2i", 0.2956, 0.7362, 0.8612], ["F", "2i", 0.3637, 0.6854, 0.2349]], "relaxed_in": "r²SCAN+rVV10", "starting_structure": "a guess, made by putting other elements into another crystal's structure, and relaxing or resizing it with learned potentials"}, "values": {"electron_mass_mₑ": 41, "electron_masses_by_direction_mₑ": {"at 6° from b": 18, "at 25° from [10−1]": "over 50", "at 12° from [1−11]": "over 50"}, "electron_mass_within_layers_mₑ": 30, "electron_density_of_states_mass_mₑ": 16, "effective_density_of_conduction_states_at_300_K_per_cm3": 1.6e+21, "conduction_bottom_at": "near k = (0.52, 0.22, 0.16)", "distance_to_the_next_conduction_band_of_its_spin_eV": 0.9, "distance_to_the_conduction_bottom_of_the_other_spin_eV": 0.91, "hole_mass_mₑ": 44, "hole_masses_by_direction_mₑ": {"at 10° from [110]": 23, "at 18° from [1−10]": "over 50", "at 11° from the normal to the ab plane": "over 50"}, "hole_mass_within_layers_mₑ": 32, "hole_density_of_states_mass_mₑ": 15, "effective_density_of_valence_states_at_300_K_per_cm3": 1.5e+21, "valence_top_at": "zone-boundary point k = (0, 0.5, 0)", "distance_to_the_next_valence_band_of_its_spin_eV": 0.38, "distance_to_the_valence_top_of_the_other_spin_eV": 0.06}, "ground_state": {"method": "r²SCAN+rVV10", "program": "dft", "energy_above_hull_meV_per_atom": 0, "magnetic_order": "ferromagnetic", "kind_of_order_is_decided_in_this_method": false}, "notes_on_the_results": {"notes": ["Electrons, whose edge lies at a point near k = (0.52, 0.22, 0.16): 18.2 mₑ at 6° from b, 72 at 25° from [10−1] and 200 at 12° from [1−11], with a harmonic mean of 40.6. Within the layers the mass runs from 18.2 mₑ at 5° from b to 90 at 6° from the normal to the bc plane, with a harmonic mean of 30.4, or 26.7 with the heavier counted as 50. Their density-of-states mass, that of one band with both spins which would hold as many carriers as all their valleys do, is 15.9 mₑ. At the edge's own wavevector, the next band of its spin lies 1.00 eV higher. Among the states within 0.1 eV of the edge, that vertical distance falls to about 0.90 eV. The other spin's edge lies about 0.91 eV higher.", "Holes, whose edge lies at the zone-boundary point k = (0, 0.5, 0): 23.2 mₑ at 10° from [110], 52 at 18° from [1−10] and 200 at 11° from the normal to the ab plane, with a harmonic mean of 44.4. Within the layers the mass runs from 23.2 mₑ at 10° from [110] to 53 at 15° from [1−10], with a harmonic mean of 32.3, or 31.7 with the heavier counted as 50. Their density-of-states mass, that of one band with both spins which would hold as many carriers as all their valleys do, is 15.0 mₑ. At the edge's own wavevector, the next band of its spin lies 0.53 eV lower. Among the states within 0.1 eV of the edge, that vertical distance falls to about 0.38 eV. The other spin's edge lies about 0.06 eV lower.", "The gap of these bands, 1.28 eV, is well under HSE06's, 3.02, so their edges may be other states than the real ones, or have other shapes.", "The remaining notes are on the crystal's structure and ground state.", "The magnetic order is undecided, since the lowest states are too close to rank with confidence."]}, "run_times": {"this_property": ["r²SCAN+rVV10 single point with band energies, 5 runs (15 atoms, 216 k-points, spin-polarised): from 18 s (bands at 1 k-point) to 40 s (bands at 320 k-points) on 16 vCPUs (AMD EPYC), summing to 2.3 min.", "BoltzTraP2, band interpolation and Boltzmann transport (15 atoms, 4 bands, 245 irreducible k-points): 3 s on 4 vCPUs (Intel Xeon).", "Together these used 37 vCPU-minutes."]}}